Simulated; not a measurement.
{"formula": "Ra2TeS", "space_group": "R-3m", "property": "Bader charges", "method": {"name": "r²SCAN+rVV10, with Bader's analysis of the density", "program": "our DFT code", "known_error": "In our tests on over 100 crystals, our DFT code's and VASP's mean charges of an element differed by 0.01 e in the median, and by about 0.3 e at most, in perchlorates, where our DFT code's match a calculation with all the electrons."}, "notes": ["A Bader charge is not an oxidation state: in a salt it's usually smaller, and in an alloy it also counts how the atoms share the space.", "Our own script averages the atoms' charges, and gives any maximum of the density on a bond between two like atoms of a non-metal or metalloid to those atoms.", "The values leave out spin–orbit coupling.", "The remaining notes are on the crystal's structure and ground state.", "Nearly all the compounds of Ra from which the hull is built are copies of like elements' compounds, so a missing competing phase is likelier than usual.", "The gap in r²SCAN+rVV10 is typically 20 to 30% too narrow, by our tests.", "With spin–orbit coupling a gap in r²SCAN+rVV10 is usually too narrow, so it needn't be nearer the real one than the gap without."], "structure": {"cell": {"a": 4.863, "c": 23.978}, "sites": [["Ra", "6c", 0, 0, 0.2424], ["Te", "3a", 0, 0, 0], ["S", "3b", 0, 0, 0.5]], "relaxed_in": "r²SCAN+rVV10", "starting_structure": "a guess, made by putting other elements into another crystal's structure, with its cell estimated from like compounds, by learned potentials and a fit to DFT's volumes"}, "values": {"mean_charges_e": {"Ra": 1.47, "Te": -1.43, "S": -1.51}, "mean_basin_volumes_Å3": {"Ra": 33.7, "Te": 55.4, "S": 40.9}}, "ground_state": {"method": "r²SCAN+rVV10", "program": "our DFT code", "energy_above_hull_meV_per_atom": 28, "magnetic_order": "none"}, "run_times": {"this_property": ["Our DFT code, r²SCAN+rVV10 single point with Bader charges (4 atoms, 256 k-points): 22 s on 4 vCPUs (Intel Xeon)."]}}